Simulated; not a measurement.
{"formula": "V7Al", "space_group": "Cmmm", "property": "a calculation that gave no result", "of": {"calculation": "the spins' linear response", "settings": {"transition": "Curie", "functional": "r2SCAN"}}, "method": {"name": "the spins' linear response, for the crystal as relaxed in r²SCAN", "program": "dft"}, "caution": "The crystal's structure or ground state is in some doubt; see the notes after the results.", "structure": {"cell": {"a": 6.052, "b": 8.606, "c": 4.149}, "sites": [["V", "2a", 0, 0, 0], ["V", "4e", 0.25, 0.25, 0], ["V", "4h", 0.2225, 0, 0.5], ["V", "4j", 0, 0.2599, 0.5], ["Al", "2b", 0.5, 0, 0]], "relaxed_in": "r²SCAN", "starting_structure": "a guess, made by putting other elements into another crystal's structure, and relaxing or resizing it with learned potentials"}, "ground_state": {"method": "r²SCAN", "program": "dft", "energy_above_hull_meV_per_atom": 43, "magnetic_order": "ferrimagnetic", "kind_of_order_is_decided_in_this_method": false}, "notes_on_the_results": {"notes": ["The calculation in r²SCAN gave no ordering temperature. The response couldn't be completed, as happens where a moment dies on the finer mesh or the state is unstable, so there are no values.", "The remaining notes are on the crystal's structure and ground state.", "Learned potentials relaxed some other structures of this formula and put them higher, and DFT didn't calculate them, so one may still be lower.", "The magnetic order is undecided, since the lowest states are too close to rank with confidence. DFT often gives a metal weak moments that the real one lacks, so this one's may not be real."]}, "run_times": {"this_calculation": ["r²SCAN single point (8 atoms, 175 k-points, spin-polarised, light settings): 21 s on 4 vCPUs (Intel Xeon).", "r²SCAN single point with exchange couplings, stopped by an error (8 atoms, 1,000 k-points, spin-polarised): 6.2 min on 16 vCPUs (Intel Xeon).", "Together these used 1.7 vCPU-hours."]}}